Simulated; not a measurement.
{"reaction": "Sc(Me-amd)Cp2 + Si2H6 → Sc(SiH3)Cp2 + SiH3N(C(CH3)(NCH3))(CH3)", "what": "Silylation in the gas: Me-amd on Sc changes places with SiH3 on the Si of Si2H6.", "abbreviations": {"Me-amd": "N,N'-dimethylacetamidinate, C4H9N2", "Cp": "cyclopentadienyl, C5H5"}, "about": "One reaction of two uncharged molecules in the gas. The first is a precursor for atomic layer or chemical vapour deposition, a fragment of one or the product of its earlier exchanges, and the other a co-reactant, etchant, by-product or radical that it may meet. Such reactions run where doses overlap, and are only analogues of those on a surface. The reaction was listed by rule, so the same pair may react faster in another way, and its molecules may never have been made. Each is taken as a monomer, though some, such as BH3 and many of Al's, dimerise. Formulas show which atoms are joined, and no multiple bonds.", "method": {"program": "PySCF 2.15.1, in Gaussian basis sets with density fitting. Elements beyond Kr have scalar-relativistic core potentials, and lighter ones no relativity.", "search": "The learned potential OrbMol-v2 searched each molecule's shapes, conformers and spins. It sought the path from random guesses with the bonds half made, and by drawing the free molecules together, and followed each saddle down on both sides. Isomers of one complex are taken to interconvert freely.", "structures": "The lowest few forms of each molecule and the lowest path's saddles were relaxed in ωB97X-D3(BJ), in def2-TZVP with def2-SVP on C and H. So were that path's intermediates, and the reactants' complex and the deepest one where the potential binds them by over 34 kJ/mol, in one whole spin. That functional also gave the harmonic vibrations (by finite differences), the dipoles, the Mayer bond orders and the Hirshfeld charges, whose free atoms are spherical, spin-restricted Hartree–Fock ones.", "energies": "Single points on those structures in def2-TZVPD, with no counterpoise correction. ωB97M-V is the main method, and each molecule has the spin that is lowest in it. Open shells are unrestricted, and so is a singlet saddle, pair's complex or molecule with a partly filled d shell, where ωB97X-D3(BJ) finds that lower. Those states were tested for stability only in that functional, from which the others start. The d⁰ molecules of Cr, Ru and Os were tested too, unless a doubt says otherwise, but are taken as open shells only where all four functionals prefer that by 8 kJ/mol or more, since exact exchange favours it. Other singlet molecules are restricted and untested. r²SCAN has no exact exchange, and usually puts barriers too low. Spin–orbit coupling is left out, but for the levels of free O, OH and halogen atoms, which are from separate first-order PBE0 runs in our DFT code.", "thermal_terms": "Ideal gases at 1 bar, of rigid rotors with unscaled harmonic vibrations, each in one conformer. The entropy of modes under about 100 cm⁻¹ is damped by Grimme's formula. All the methods share these terms.", "rates": "Transition-state theory from the free reactants over each saddle, with Eckart's tunnelling. That is in series with their meeting, as hard spheres 5 Å across, and with the products' parting, by detailed balance with such a meeting (or for a single product, with its falling apart at kT/h). They're forward rates, in the limit of high pressure, with any complex in a steady state. An error of 10 kJ/mol changes one eightfold at 300 °C. The shared entropies' error can be tenfold too, and isn't in the spread."}, "known_errors": ["Against measurements on small molecules, ωB97M-V missed three of our five marks. Its reaction enthalpies are off by 7 kJ/mol on average (8%) in 27 cases with no transition metal, which passed, and by 20 (24%) in 14 with one, which missed. Its 16 rates of abstraction are off threefold on average, which passed. Its 12 other rates are off twentyfold, and their changes between like cases by 106%, which missed. The worst are its only two of transition metals: Ti(NMe2)4 with NH3 is ten million times too slow, for no known reason, and Fe(CO)4 with H2, which changes spin, 20,000 times too fast. Its 20 activation energies are off by 7 kJ/mol (42%), which missed. In that order CCSD(T), which lacks that Ti case, is off by 6%, 16%, elevenfold, eightfold and 21%. Four more cases have no calculated rate. Nearly all the rates are of silanes and germanes, and none is of Mo, W, Ru, Rh or Ir, nor of an exchange between centres, a silylation, an addition to an oxo or a transfer of O.", "In 47 random cases with a rate, most of them small, a separate search from other random starts gave one over ten times higher in 1 (2%), by 300,000 times, and over ten times lower in 2.", "DFT refines only the potential's lowest saddle for a stage, unless that fails. "], "molecules": {"Sc(Me-amd)Cp2": {"spin": "singlet", "reacting_bonds": ["Sc–N 2.18 Å, order 0.58; summed over that group's 2 donor atoms, 1.16"], "charges_e": ["Sc +0.42"], "dipole_D": 2.59, "symmetry_number": 1}, "Si2H6": {"spin": "singlet", "reacting_bonds": ["Si–Si 2.33 Å, order 0.95"], "charges_e": ["Si +0.20"], "dipole_D": 0.0, "symmetry_number": 6}, "Sc(SiH3)Cp2": {"spin": "singlet", "reacting_bonds": ["Sc–Si 2.69 Å, order 0.87"], "charges_e": ["Sc +0.39"], "dipole_D": 4.23, "symmetry_number": 1}, "SiH3N(C(CH3)(NCH3))(CH3)": {"spin": "singlet", "reacting_bonds": ["Si–N 1.76 Å, order 0.94; summed over that group's 2 donor atoms, 1.14"], "charges_e": ["Si +0.32"], "dipole_D": 3.19, "symmetry_number": 1}}, "reaction_enthalpy_at_298_K_kJ_mol": {"ωB97M-V": 126.5, "PW6B95-D3(BJ)": 128.3, "PBE0-D3(BJ)": 128.3, "r²SCAN-D4": 139.4, "range": "12.9 kJ/mol, 10% of their mean size", "signs": "agree"}, "of_which_zero_point_kJ_mol": 3.6, "ωB97M-V_reaction_free_energy_at_1_bar_kJ_mol": {"100 °C": 120.0, "200 °C": 118.4, "300 °C": 116.8, "400 °C": 115.2}, "paths": [{"whole_spin": "singlet", "tries": 172, "path": "The lowest found. A lower one may exist.", "stages": [{"saddle_between": "the reactants' complex and the products' complex, by descents on the potential, whose saddle is like this one", "imaginary_mode_cm-1": "72i", "enthalpy_over_the_free_reactants_at_298_K_kJ_mol": {"ωB97M-V": 84.2, "PW6B95-D3(BJ)": 61.9, "PBE0-D3(BJ)": 75.9, "r²SCAN-D4": 86.9, "range": "25.0 kJ/mol, 32% of their mean size", "signs": "agree"}, "of_which_zero_point_kJ_mol": 19.2, "entropy_at_298_K_J_mol_K": -232.5, "parting": ["Sc–N 2.46 Å, order 0.35", "Si–Si 2.84 Å, order 0.33"], "forming": ["Sc–Si 2.83 Å, order 0.62", "Si–N 1.79 Å, order 0.88; summed over that group's 2 donor atoms, 0.91"], "other_bonds_between_the_two": ["Sc–Si 2.80 Å, order 0.30", "Sc–H 2.03 Å, order 0.18"], "charge_on_the_first_reactants_atoms_e": 0.12, "structure_Å": "Sc 0.00 0.00 0.00; C -1.94 1.72 -4.43; H -2.88 2.29 -4.44; H -1.98 0.94 -5.20; H -1.14 2.43 -4.71; N -1.62 1.19 -3.11; C -2.38 0.22 -2.52; C -3.69 -0.18 -3.17; H -3.90 0.38 -4.09; H -4.52 -0.02 -2.47; H -3.67 -1.25 -3.42; N -1.98 -0.35 -1.41; C -2.87 -1.34 -0.83; H -2.45 -1.71 0.12; H -3.87 -0.93 -0.60; H -3.01 -2.22 -1.49; C 1.98 -1.16 -0.97; H 2.74 -0.58 -1.50; C 0.84 -1.78 -1.55; H 0.56 -1.74 -2.60; C 0.14 -2.45 -0.52; H -0.76 -3.05 -0.65; C 0.84 -2.26 0.69; H 0.56 -2.66 1.67; C 1.97 -1.45 0.42; H 2.70 -1.10 1.15; C -1.19 -0.27 2.13; H -1.57 -1.26 2.39; C -1.90 0.75 1.46; H -2.93 0.68 1.09; C -1.05 1.87 1.33; H -1.31 2.83 0.88; C 0.19 1.55 1.94; H 1.03 2.23 2.06; C 0.10 0.23 2.44; H 0.89 -0.30 2.96; Si -0.10 1.62 -2.28; H 0.84 0.62 -2.81; H 0.25 3.00 -2.69; H -0.75 1.63 -0.95; Si 2.06 1.89 -0.44; H 1.83 3.33 -0.07; H 2.91 1.98 -1.67; H 3.02 1.41 0.60"}], "lowest_complexes_found": [{"what": "the products' complex", "enthalpy_over_the_free_reactants_at_298_K_kJ_mol": {"ωB97M-V": 45.1, "PW6B95-D3(BJ)": 39.5, "PBE0-D3(BJ)": 55.3, "r²SCAN-D4": 65.0, "range": "25.5 kJ/mol, 50% of their mean size", "signs": "agree"}, "entropy_at_298_K_J_mol_K": -203.5, "parting": ["Sc–N 2.38 Å, order 0.33", "Si–Si 3.51 Å, order 0.04"], "forming": ["Sc–Si 2.70 Å, order 0.82", "Si–N 1.78 Å, order 0.90; summed over that group's 2 donor atoms, 0.96"], "charge_on_the_first_reactants_atoms_e": 0.2}]}], "rates": {"°C": [100, 200, 300, 400], "log10_rate_constant_cm3_per_molecule_and_s": {"ωB97M-V": [-30.3, -27.5, -25.7, -24.3], "PW6B95-D3(BJ)": [-27.3, -25.0, -23.6, -22.6], "PBE0-D3(BJ)": [-29.1, -26.6, -24.9, -23.7], "r²SCAN-D4": [-30.6, -27.8, -25.9, -24.5], "range": [3.3, 2.8, 2.3, 1.9]}, "ωB97M-V_log10_chance_per_collision": [-20.8, -18.0, -16.2, -15.0], "ωB97M-V_limited_at_300_°C_by": "a saddle", "ωB97M-V_tunnelling_factor_at_the_highest_saddle": [1.0, 1.0, 1.0, 1.0]}, "doubts": ["Some of these results are doubtful; see the notes after them."], "notes_on_the_results": {"doubts": ["On the potential the singlet saddle's descent towards the reactants stops in a strained form, about 46 kJ/mol over them. The way between the two wasn't sought, so the barrier may be higher."]}, "run_times": ["search over shapes, conformers and spins, with the learned potential OrbMol-v2, 2 runs (25 to 36 atoms): 132 to 373 s each on 16 vCPUs (AMD EPYC).", "ωB97X-D3(BJ) relaxations and vibrations, and single points in four functionals, in PySCF (36 atoms): 10,709 s on 16 vCPUs (AMD EPYC).", "search over shapes, conformers and spins, with the learned potential OrbMol-v2, 2 runs (8 to 19 atoms): 16 to 140 s each on 4 vCPUs (AMD EPYC, Intel Xeon).", "ωB97X-D3(BJ) relaxations and vibrations, and single points in four functionals, in PySCF (8 atoms): 60 s on 4 vCPUs (AMD EPYC).", "ωB97X-D3(BJ) relaxations and vibrations, and single points in four functionals, in PySCF, 2 runs (19 to 25 atoms): 588 to 3,239 s each on 8 vCPUs (AMD EPYC).", "search for a reaction's path, with the learned potential OrbMol-v2 (44 atoms): 6,589 s on 16 vCPUs (AMD EPYC).", "ωB97X-D3(BJ) saddle search and vibrations, and single points in four functionals, in PySCF (44 atoms): 10,772 s on 32 vCPUs (AMD EPYC).", "ωB97X-D3(BJ) relaxation of a complex, its vibrations, and single points in four functionals, in PySCF (44 atoms): 14,796 s on 32 vCPUs (AMD EPYC).", "search for a reaction's path, with the learned potential OrbMol-v2 (44 atoms): 5,546 s on 32 vCPUs (AMD EPYC)."]}